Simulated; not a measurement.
{"material": "Pmc2₁ AlInN₂(010) [wurtzite (10-10)] on P3₂21 SiO₂(10-10)", "family": "junctions of semiconductors and insulators", "design": {"substrate": "SiO2", "film": "AlInN2", "fit": 1}, "method": "One abrupt interface between two stoichiometric slabs in vacuum, at 0 K, with the film strained to the substrate. Indices are on the axes of each space group's standard setting. Each crystal was relaxed beforehand in r²SCAN+rVV10 in VASP. The learned potential PET-MAD ranked its faces and endings, and with D3 chose the arrangement, and but for magnetic metals and some other magnets set the film's thinning and inner displacements and each slab's far face, which DFT holds as they are. r²SCAN+rVV10 in our DFT code (PAW, 480 eV, dipole correction) relaxed up to 6 Å on each side of the interface, and the same atoms of each slab alone, for up to three pairs of endings. The values are those of the pair with the highest work of separation less the cost of its two cuts, which is the potential's less what the bare slabs gain in DFT. That pair's bare substrate is then looked up in a table, made once beforehand, of the slabs that this library's calculations relaxed for the same cut of that face. The lowest in the same cell and on the same k-mesh is taken, unless one on another mesh, or in a smaller cell that tiles this one, is clearly lower. Any with more paired anions is passed over. The table's slab is run as it stands, in this cell and on this k-mesh, and here it's 0.68 J/m² lower than the search's own. So the work of separation, the substrate's bare levels and the dipole are that slab's. The bare film is the search's own, and may not be its lowest. The field that carries the joined cell's band edges to the interface is still fitted with the search's own slab. Band edges are those of the unstrained bulk crystals in HSE06, plus any spin–orbit shift, lined up by the atoms' potentials in each slab's middle, and followed to the interface along any field there. The spin–orbit shifts of AlInN₂ are from r²SCAN in VASP.", "check_against_measurements": {"summary": "The valence offsets were compared with published measurements on 103 pairs, whatever face was measured, and the conduction offsets on 40, many of them derived from measured gaps. They were 0.91 and 0.93 eV off (root mean square). Half of the valence offsets were within 0.38 eV, but 19 missed by over 1 eV, and the worst by 3.9 eV. Sorted afterwards, those with a face that is said to be made neutral by a partly filled plane, or with a warning of a field, did no better than predicting no change, and those with a gap of over 6 eV were about 1.2 eV off. The work and the dipole are unchecked. About a fifth of the library was added after this comparison: most of its magnets, ordered alloys and semimetals, every crystal of over 24 atoms, and those with Pr, Nd or a noble gas.", "properties": {"valence offset": {"bar": "missed, with a mean error in a change of 0.92 eV, against a bar of 0.35 and 1.76 for predicting no change", "least_change_taken_as_resolved": "0.95 eV"}, "conduction offset": {"bar": "missed, with a mean error in a change of 0.70 eV, against a bar of 0.35 and 1.42 for predicting no change", "least_change_taken_as_resolved": "0.95 eV"}}}, "warnings": ["Under this face, AlInN₂'s ordered cell has planes with unlike shares of In and Al, where a random alloy's are alike. So its bare levels and the values belong to this ordering and ending, and needn't be the alloy's.", "AlInN₂ is a small ordered cell, which stands for a crystal whose mixed atoms are usually disordered. Its gap and band edges may differ from a random one's by a few tenths of an eV.", "Nothing tests how far the two crystals would react in time, or whether this interface could be grown. Other faces, endings or oxygen contents can give very different values."], "caution": "Some of these results are doubtful; see the notes after them.", "substrate": {"formula": "SiO2", "space_group": "P3_221", "lattice_lengths_A": [4.874, 4.874, 5.383], "face": "(10-10)", "cells_in_the_ending": 1, "outer_planes_before_relaxing": "O, SiO at 0.7 Å, SiO at 1.2 Å, O at 1.9 Å", "on_the_relaxed_bare_face": "each element's outermost atom lies at a depth of 0.0 Å for O and 0.6 Å for Si", "hse06_gap_eV": 7.86, "r2scan_rvv10_gap_without_spin_orbit_coupling_eV": 6.59, "spin_orbit_coupling_included": false, "bare_ionisation_energy_eV": 9.02, "bare_electron_affinity_eV": 1.15}, "film": {"formula": "AlInN2", "space_group": "Pmc2_1", "lattice_lengths_A": [3.288, 5.762, 5.368], "face": "(010)", "cells_in_the_ending": 1, "outer_planes_before_relaxing": "InN, AlN at 1.0 Å, AlN at 2.7 Å", "on_the_relaxed_bare_face": "each element's outermost atom lies at a depth of 0.0 Å for N, 0.1 Å for In and 0.8 Å for Al", "note": "The lattice lengths are the unstrained crystal's, and the bare levels the strained film's.", "hse06_gap_eV": 2.51, "r2scan_rvv10_gap_without_spin_orbit_coupling_eV": 1.75, "spin_orbit_coupling_included": true, "bare_ionisation_energy_eV": 6.05, "bare_electron_affinity_eV": 3.54}, "fit": "3 cells of AlInN₂(010) on 2 of SiO₂(10-10), with [001] along [0001], in 52.5 Å² and 186 atoms; the film is strained by +0.3% and −1.2% in the plane and +0.4% along its normal", "values": {"valence_offset_eV": 2.41, "conduction_offset_eV": -2.94, "work_of_separation_J_per_m2": 2.41, "shortest_distance_across_A": 1.76, "interface_dipole_eV": -0.56, "alignment": "straddling (type I), with the lower conduction edge in AlInN₂ and the higher valence edge in AlInN₂"}, "standard_errors": {}, "definitions": {"valence_offset_eV": "The film's valence edge less the substrate's.", "conduction_offset_eV": "The film's conduction edge less the substrate's.", "work_of_separation_J_per_m2": "The energy to part the interface into two relaxed slabs, with the film still strained.", "shortest_distance_across_A": "The shortest distance between an atom of the substrate and one of the film.", "interface_dipole_eV": "How far joining raises the film's levels against the substrate's, from where a common vacuum level puts them."}, "search": ["the learned potential PET-MAD, with D3's dispersion, relaxed 32 placings of 2 pairs of endings, and has a work of separation of 3.02 J/m² for this one, against its own bare slabs", "SiO₂ ends, before relaxing and in one cell of its face, in O, SiO at 0.7 Å, SiO at 1.2 Å, O at 1.9 Å", "AlInN₂ ends, before relaxing and in one cell of its face, in InN, AlN at 1.0 Å, AlN at 2.7 Å", "AlInN₂'s indices are on its ordered cell's axes, and its (010) is the (10-10) face of its parent wurtzite"], "other_endings": ["with SiO₂ ending in O, Si at 0.6 Å, O at 1.1 Å, O at 1.7 Å, the search's own cells rank 0.25 J/m² behind in the same DFT, and that pair was taken no further"], "bonding": "shortest distance across 1.76 Å (N–Si, the film's atom first); contacts within 1.17 times their covalent radii and 0.7 Å of both atoms' shortest: N–Si 3.8 per nm² at 1.76–1.78 Å, In–O 5.7 per nm² at 2.03–2.42 Å", "structure": {"cell_A": [[0.0, 5.383, 0.0], [-9.748, 0.0, 0.0], [0.0, 0.0, 57.6]], "symbols": "O Si O O O Si Si O O O Si O O O Si Si O O O Si O O O Si Si O O O Si O O O Si Si O O O Si O O O Si Si O O O Si O O O Si Si O O O Si O O O Si Si O O O Si O O O Si Si O O O Si O O O Si Si O O O Si O O O Si Si O O In N Al N N Al N In In N Al N N Al N In In N Al N N Al N In In N Al N N Al N In In N Al N N Al N In In N Al N N Al N In In N Al N N Al N In In N Al N N Al N In In N Al N N Al N In In N Al N N Al N In In N Al N N Al N In In N Al N N Al N In", "substrate_atoms": 90, "positions_from_the_learned_potential_A": [[-0.4, 4.51, 7.18], [-4.91, 3.75, 8.43], [-0.74, 2.42, 8.97], [-3.8, 4.2, 9.53], [-2.75, 1.18, 10.12], [-1.28, 1.79, 10.36], [-3.71, 5.38, 10.64], [-0.32, 0.6, 10.87], [-1.31, 2.97, 11.46], [-3.18, 4.76, 12.02], [-2.26, 3.58, 12.62], [-3.2, 2.4, 13.19], [-1.33, 4.19, 13.79], [-0.35, 1.19, 14.36], [-3.74, 1.79, 14.58], [-1.31, 0.0, 14.88], [-2.78, 0.6, 15.11], [-3.77, 2.98, 15.68], [-0.76, 4.78, 16.27], [-4.7, 3.59, 16.84], [-0.76, 2.4, 17.41], [-3.77, 4.19, 18.01], [-2.78, 1.19, 18.58], [-1.31, 1.79, 18.8], [-3.74, 0.0, 19.1], [-0.35, 0.6, 19.33], [-1.33, 2.98, 19.9], [-3.2, 4.78, 20.5], [-2.26, 3.59, 21.06], [-3.2, 2.4, 21.63], [-1.33, 4.19, 22.23], [-0.35, 1.19, 22.8], [-3.74, 1.79, 23.02], [-1.32, 0.02, 23.29], [-2.8, 0.58, 23.51], [-3.82, 2.9, 24.22], [-0.73, 4.83, 24.67], [-4.9, 3.4, 25.34], [-1.09, 2.27, 25.32], [-4.2, 3.86, 26.76], [-2.41, 0.38, 26.68], [-1.37, 1.6, 26.75], [-3.61, 5.15, 27.58], [-9.66, 1.07, 27.33], [-1.74, 2.74, 27.8], [-5.28, 4.51, 7.18], [-0.03, 3.75, 8.43], [-5.61, 2.42, 8.97], [-8.67, 4.2, 9.53], [-7.62, 1.18, 10.12], [-6.15, 1.79, 10.36], [-8.59, 5.38, 10.64], [-5.19, 0.6, 10.87], [-6.19, 2.97, 11.46], [-8.05, 4.76, 12.02], [-7.13, 3.58, 12.62], [-8.07, 2.4, 13.19], [-6.2, 4.19, 13.79], [-5.22, 1.19, 14.36], [-8.62, 1.79, 14.58], [-6.18, 0.0, 14.88], [-7.66, 0.6, 15.11], [-8.64, 2.98, 15.68], [-5.64, 4.78, 16.27], [-9.57, 3.59, 16.84], [-5.64, 2.4, 17.41], [-8.64, 4.19, 18.01], [-7.66, 1.19, 18.58], [-6.18, 1.79, 18.8], [-8.62, 0.0, 19.1], [-5.22, 0.6, 19.33], [-6.2, 2.98, 19.9], [-8.07, 4.78, 20.5], [-7.14, 3.59, 21.06], [-8.07, 2.4, 21.63], [-6.2, 4.19, 22.23], [-5.22, 1.19, 22.8], [-8.62, 1.79, 23.02], [-6.17, 5.37, 23.34], [-7.65, 0.6, 23.55], [-8.64, 2.98, 24.14], [-5.64, 4.71, 24.72], [-0.02, 3.49, 25.16], [-5.9, 2.15, 25.64], [-9.22, 3.84, 26.64], [-7.28, 0.06, 26.96], [-6.28, 1.35, 27.02], [-8.76, 5.09, 27.56], [-4.8, 0.91, 27.61], [-7.07, 2.4, 27.95], [-9.35, 0.15, 50.25], [-9.35, 2.18, 50.42], [-1.22, 2.66, 49.62], [-1.22, 4.54, 49.37], [-1.22, 1.84, 47.86], [-1.22, 5.35, 47.64], [-9.35, 4.81, 46.81], [-9.35, 2.63, 46.75], [-9.35, 5.34, 44.72], [-9.35, 2.13, 44.64], [-1.22, 2.65, 43.76], [-1.22, 4.53, 43.61], [-1.22, 1.83, 42.07], [-1.22, 5.34, 41.91], [-9.35, 4.82, 41.03], [-9.35, 2.64, 40.96], [-9.35, 5.34, 38.93], [-9.35, 2.13, 38.86], [-1.22, 2.65, 37.98], [-1.22, 4.53, 37.82], [-1.22, 1.83, 36.28], [-1.22, 5.34, 36.13], [-9.35, 4.82, 35.25], [-9.35, 2.64, 35.17], [-9.4, 5.33, 33.14], [-9.39, 2.11, 33.12], [-1.19, 2.62, 32.15], [-1.23, 4.5, 31.86], [-1.16, 1.79, 30.45], [-1.21, 5.33, 30.15], [-9.17, 4.74, 29.24], [-9.27, 2.53, 29.22], [-2.85, 0.15, 50.25], [-2.85, 2.18, 50.42], [-4.47, 2.66, 49.62], [-4.47, 4.54, 49.37], [-4.47, 1.84, 47.86], [-4.47, 5.35, 47.64], [-2.85, 4.81, 46.81], [-2.85, 2.63, 46.75], [-2.85, 5.34, 44.72], [-2.85, 2.13, 44.64], [-4.47, 2.65, 43.76], [-4.47, 4.53, 43.61], [-4.47, 1.83, 42.07], [-4.47, 5.34, 41.91], [-2.85, 4.82, 41.03], [-2.85, 2.64, 40.96], [-2.85, 5.34, 38.93], [-2.85, 2.13, 38.86], [-4.47, 2.65, 37.98], [-4.47, 4.53, 37.82], [-4.47, 1.83, 36.28], [-4.47, 5.34, 36.13], [-2.85, 4.82, 35.25], [-2.85, 2.64, 35.17], [-2.78, 5.33, 33.14], [-2.8, 2.13, 33.08], [-4.44, 2.67, 32.28], [-4.41, 4.54, 32.1], [-4.43, 1.87, 30.58], [-4.52, 5.38, 30.4], [-3.01, 4.89, 29.24], [-2.86, 2.69, 29.5], [-6.1, 0.15, 50.25], [-6.1, 2.18, 50.42], [-7.72, 2.66, 49.62], [-7.72, 4.54, 49.37], [-7.72, 1.84, 47.86], [-7.72, 5.35, 47.64], [-6.1, 4.81, 46.81], [-6.1, 2.63, 46.75], [-6.1, 5.34, 44.72], [-6.1, 2.13, 44.64], [-7.72, 2.65, 43.76], [-7.72, 4.53, 43.61], [-7.72, 1.83, 42.07], [-7.72, 5.34, 41.91], [-6.1, 4.82, 41.03], [-6.1, 2.64, 40.96], [-6.1, 5.34, 38.93], [-6.1, 2.13, 38.86], [-7.72, 2.65, 37.98], [-7.72, 4.53, 37.82], [-7.72, 1.83, 36.28], [-7.72, 5.34, 36.13], [-6.1, 4.82, 35.25], [-6.1, 2.64, 35.17], [-6.1, 5.32, 33.15], [-6.1, 2.13, 33.09], [-7.78, 2.63, 32.27], [-7.78, 4.51, 32.12], [-7.83, 1.8, 30.62], [-7.68, 5.33, 30.42], [-6.1, 4.83, 29.73], [-6.14, 2.78, 29.73]], "relaxed_positions_A": [[-0.4, 4.51, 7.18], [-4.91, 3.75, 8.43], [-0.74, 2.42, 8.97], [-3.8, 4.2, 9.53], [-2.75, 1.18, 10.12], [-1.28, 1.79, 10.36], [-3.71, 5.38, 10.64], [-0.32, 0.6, 10.87], [-1.31, 2.97, 11.46], [-3.18, 4.76, 12.02], [-2.26, 3.58, 12.62], [-3.2, 2.4, 13.19], [-1.33, 4.19, 13.79], [-0.35, 1.19, 14.36], [-3.74, 1.79, 14.58], [-1.31, 0.0, 14.88], [-2.78, 0.6, 15.11], [-3.77, 2.98, 15.68], [-0.76, 4.78, 16.27], [-4.7, 3.59, 16.84], [-0.76, 2.4, 17.41], [-3.77, 4.19, 18.01], [-2.78, 1.19, 18.58], [-1.31, 1.79, 18.8], [-3.74, 0.0, 19.1], [-0.35, 0.6, 19.33], [-1.33, 2.98, 19.9], [-3.2, 4.78, 20.5], [-2.26, 3.59, 21.06], [-3.2, 2.4, 21.63], [-1.33, 4.19, 22.23], [-0.35, 1.19, 22.8], [-3.74, 1.79, 23.02], [-1.32, 0.02, 23.29], [-2.8, 0.58, 23.51], [-3.82, 2.9, 24.22], [-0.73, 4.82, 24.67], [-4.9, 3.4, 25.34], [-1.08, 2.26, 25.31], [-4.22, 3.86, 26.76], [-2.42, 0.37, 26.66], [-1.38, 1.59, 26.75], [-3.62, 5.15, 27.58], [-9.67, 1.07, 27.35], [-1.78, 2.73, 27.77], [-5.28, 4.51, 7.18], [-0.03, 3.75, 8.43], [-5.61, 2.42, 8.97], [-8.67, 4.2, 9.53], [-7.62, 1.18, 10.12], [-6.15, 1.79, 10.36], [-8.59, 5.38, 10.64], [-5.19, 0.6, 10.87], [-6.19, 2.97, 11.46], [-8.05, 4.76, 12.02], [-7.13, 3.58, 12.62], [-8.07, 2.4, 13.19], [-6.2, 4.19, 13.79], [-5.22, 1.19, 14.36], [-8.62, 1.79, 14.58], [-6.18, 0.0, 14.88], [-7.66, 0.6, 15.11], [-8.64, 2.98, 15.68], [-5.64, 4.78, 16.27], [-9.57, 3.59, 16.84], [-5.64, 2.4, 17.41], [-8.64, 4.19, 18.01], [-7.66, 1.19, 18.58], [-6.18, 1.79, 18.8], [-8.62, 0.0, 19.1], [-5.22, 0.6, 19.33], [-6.2, 2.98, 19.9], [-8.07, 4.78, 20.5], [-7.14, 3.59, 21.06], [-8.07, 2.4, 21.63], [-6.2, 4.19, 22.23], [-5.22, 1.19, 22.8], [-8.62, 1.79, 23.02], [-6.17, 5.37, 23.34], [-7.65, 0.6, 23.55], [-8.63, 2.98, 24.14], [-5.64, 4.71, 24.72], [-0.02, 3.48, 25.17], [-5.91, 2.16, 25.63], [-9.21, 3.84, 26.65], [-7.29, 0.08, 26.94], [-6.28, 1.36, 27.02], [-8.76, 5.09, 27.56], [-4.79, 0.92, 27.6], [-7.08, 2.4, 27.94], [-9.33, 0.15, 50.27], [-9.33, 2.18, 50.44], [-1.21, 2.66, 49.64], [-1.21, 4.54, 49.39], [-1.21, 1.84, 47.87], [-1.21, 5.35, 47.65], [-9.33, 4.81, 46.82], [-9.33, 2.63, 46.76], [-9.33, 5.33, 44.73], [-9.33, 2.13, 44.66], [-1.21, 2.65, 43.78], [-1.21, 4.52, 43.62], [-1.21, 1.83, 42.08], [-1.21, 5.34, 41.93], [-9.33, 4.82, 41.05], [-9.33, 2.64, 40.97], [-9.33, 5.33, 38.95], [-9.33, 2.13, 38.87], [-1.21, 2.65, 37.99], [-1.21, 4.52, 37.83], [-1.21, 1.83, 36.3], [-1.21, 5.34, 36.14], [-9.33, 4.82, 35.26], [-9.33, 2.64, 35.19], [-9.39, 5.32, 33.14], [-9.38, 2.11, 33.12], [-1.18, 2.62, 32.14], [-1.21, 4.49, 31.85], [-1.14, 1.79, 30.44], [-1.2, 5.33, 30.15], [-9.16, 4.73, 29.24], [-9.24, 2.53, 29.22], [-2.84, 0.15, 50.27], [-2.83, 2.18, 50.44], [-4.46, 2.66, 49.64], [-4.46, 4.54, 49.39], [-4.46, 1.84, 47.87], [-4.46, 5.35, 47.65], [-2.83, 4.81, 46.82], [-2.83, 2.63, 46.76], [-2.83, 5.33, 44.73], [-2.83, 2.13, 44.66], [-4.46, 2.65, 43.78], [-4.46, 4.52, 43.62], [-4.46, 1.83, 42.08], [-4.46, 5.34, 41.93], [-2.83, 4.82, 41.05], [-2.83, 2.64, 40.97], [-2.83, 5.33, 38.95], [-2.83, 2.13, 38.87], [-4.46, 2.65, 37.99], [-4.46, 4.52, 37.83], [-4.46, 1.83, 36.3], [-4.46, 5.34, 36.14], [-2.83, 4.82, 35.26], [-2.83, 2.64, 35.19], [-2.77, 5.33, 33.14], [-2.78, 2.13, 33.08], [-4.43, 2.66, 32.28], [-4.4, 4.54, 32.1], [-4.42, 1.86, 30.58], [-4.52, 5.38, 30.4], [-3.01, 4.89, 29.23], [-2.85, 2.69, 29.5], [-6.09, 0.15, 50.27], [-6.08, 2.18, 50.44], [-7.71, 2.66, 49.64], [-7.71, 4.54, 49.39], [-7.71, 1.84, 47.87], [-7.71, 5.35, 47.65], [-6.08, 4.81, 46.82], [-6.08, 2.63, 46.76], [-6.08, 5.33, 44.73], [-6.08, 2.13, 44.66], [-7.71, 2.65, 43.78], [-7.71, 4.52, 43.62], [-7.71, 1.83, 42.08], [-7.71, 5.34, 41.93], [-6.08, 4.82, 41.05], [-6.08, 2.64, 40.97], [-6.08, 5.33, 38.95], [-6.08, 2.13, 38.87], [-7.71, 2.65, 37.99], [-7.71, 4.52, 37.83], [-7.71, 1.83, 36.3], [-7.71, 5.34, 36.14], [-6.08, 4.82, 35.26], [-6.08, 2.64, 35.19], [-6.09, 5.32, 33.15], [-6.08, 2.13, 33.09], [-7.76, 2.63, 32.27], [-7.76, 4.5, 32.12], [-7.81, 1.79, 30.63], [-7.66, 5.32, 30.42], [-6.09, 4.84, 29.7], [-6.12, 2.78, 29.73]], "largest_force_eV_per_A": 0.059}, "notes_on_the_results": {"warnings": ["Alone, the slab of SiO₂ has rearranged, moving an atom of O by 2.5 Å. Its bare levels are that slab's, and the work is measured against it.", "The method joins the film to the table's slab again only where under 0.5 J/m² of work is left, so this joined cell is the search's own, and may not be the lowest. A lower one would have a higher work, and could have another line-up and dipole.", "The comparison with measurements had each search's own bare slabs and joined cell, so it doesn't test a work that is found this way."]}, "run_times": ["structure search with the learned potential PET-MAD and D3 (186 atoms): 612 s on 16 vCPUs (Intel Xeon).", "r²SCAN+rVV10 potentials and edges of a bulk crystal in our DFT code, 2 runs (8 to 9 atoms): 5 to 8 s each on 16 vCPUs (AMD EPYC).", "HSE06 band edges of a bulk crystal in our DFT code, 2 runs (8 to 9 atoms): 9 to 16 s each on 16 vCPUs (AMD EPYC).", "r²SCAN+rVV10 relaxation of a slab in our DFT code, 5 runs (90 to 186 atoms): 100 to 338 s each on 16 vCPUs (AMD EPYC).", "r²SCAN+rVV10 single point of a slab in our DFT code, 5 runs (90 to 186 atoms): 19 to 126 s each on 16 vCPUs (AMD EPYC, Intel Xeon).", "r²SCAN+rVV10 single point of the table's slab in our DFT code (90 atoms): 20 s on 16 vCPUs (AMD EPYC).", "HSE06 band edges of SiO₂, at listed points and over the zone, in our DFT code (9 atoms): 8 s on 16 vCPUs (AMD EPYC).", "HSE06 band edges of AlInN₂, at listed points and over the zone, in our DFT code (8 atoms): 13 s on 16 vCPUs (Intel Xeon)."]}